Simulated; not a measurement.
{"series": "Ordered monolayers: R–OH → RO* + ½ H₂; bare W(110); 3.54 molecules per nm²", "what_changes": "the tail", "about": "These values are gathered from the members' own records, and the series may have further members that aren't given here. A pair of members is compared in the methods that have both. The methods disagree on it if two put it in opposite orders, each by more than any stated margin, and it's otherwise too close to tell if one is within that margin. Signs are counted likewise. A percentage is null where the mean size is within the margin. Agreement between methods doesn't show that they're right.", "quantities": [{"quantity": "the energy of the equation, per molecule, in eV", "methods_and_checks": ["Plane-wave PAW DFT in VASP 6.6.1, at 0 K with no vibrations. rev-vdW-DF2 relaxed the structures, and r²SCAN+rVV10, optB88-vdW and BEEF-vdW are single points on those. These calculations missed our marks against measured monolayers, as their changes of work function are off by 69 to 87%, mostly too negative, and their energies are unchecked. A second, harder search of 55 random layers found a packing over 0.1 eV lower for 3 of them, by up to 0.3 eV (16%). It moved their changes of work function, which depend strongly on the packing, by about 0.14 eV (12%) on average, and by up to 1.6 eV."], "members": [{"member": "R = butyl", "rev-vdW-DF2": -1.89, "r²SCAN+rVV10": -1.99, "optB88-vdW": -2.04, "BEEF-vdW": -1.46}, {"member": "R = phenyl", "note": "A ring has leant over, and binds the metal through its own carbons, so its values are unlike an upright layer's, which in BEEF-vdW is often the lower.", "rev-vdW-DF2": -2.36, "r²SCAN+rVV10": -2.56, "optB88-vdW": -2.35, "BEEF-vdW": -1.76}, {"member": "R = octyl", "rev-vdW-DF2": -2.18, "r²SCAN+rVV10": -2.26, "optB88-vdW": -2.47, "BEEF-vdW": -1.73}, {"member": "R = 1H,1H,2H,2H-perfluorodecyl", "rev-vdW-DF2": -2.18, "r²SCAN+rVV10": -2.48, "optB88-vdW": -2.71, "BEEF-vdW": -2.06}, {"member": "R = dodecyl", "rev-vdW-DF2": -2.54, "r²SCAN+rVV10": -2.64, "optB88-vdW": -2.94, "BEEF-vdW": -2.01}, {"member": "R = octadecyl", "rev-vdW-DF2": -3.08, "r²SCAN+rVV10": -3.23, "optB88-vdW": -3.72, "BEEF-vdW": -2.34}], "agreement": {"margin": 0.1, "all methods": {"on_each_member's_sign": {"agree": 6, "disagree": 0}, "on_each_pair's_order": {"agree": 10, "disagree": 2, "too_close_to_tell": 3}}, "r²SCAN+rVV10 against rev-vdW-DF2": {"on_each_member's_sign": {"agree": 6, "disagree": 0}, "on_each_pair's_order": {"agree": 12, "disagree": 0, "too_close_to_tell": 3}, "mean_difference": -0.155, "mean_absolute_difference_as_percent_of_the_mean_size": 6.5, "mean_absolute_difference_in_changes_between_members_as_percent_of_their_mean_size": 20.1}, "optB88-vdW against rev-vdW-DF2": {"on_each_member's_sign": {"agree": 6, "disagree": 0}, "on_each_pair's_order": {"agree": 12, "disagree": 2, "too_close_to_tell": 1}, "mean_difference": -0.333, "mean_absolute_difference_as_percent_of_the_mean_size": 14.2, "mean_absolute_difference_in_changes_between_members_as_percent_of_their_mean_size": 62.4}, "BEEF-vdW against rev-vdW-DF2": {"on_each_member's_sign": {"agree": 6, "disagree": 0}, "on_each_pair's_order": {"agree": 11, "disagree": 1, "too_close_to_tell": 3}, "mean_difference": 0.478, "mean_absolute_difference_as_percent_of_the_mean_size": 20.2, "mean_absolute_difference_in_changes_between_members_as_percent_of_their_mean_size": 51.2}}}, {"quantity": "the change of work function, in eV", "methods_and_checks": ["Plane-wave PAW DFT in VASP 6.6.1, at 0 K with no vibrations. rev-vdW-DF2 relaxed the structures, and r²SCAN+rVV10, optB88-vdW and BEEF-vdW are single points on those. These calculations missed our marks against measured monolayers, as their changes of work function are off by 69 to 87%, mostly too negative, and their energies are unchecked. A second, harder search of 55 random layers found a packing over 0.1 eV lower for 3 of them, by up to 0.3 eV (16%). It moved their changes of work function, which depend strongly on the packing, by about 0.14 eV (12%) on average, and by up to 1.6 eV."], "members": [{"member": "R = butyl", "rev-vdW-DF2": -2.0, "r²SCAN+rVV10": -2.13, "optB88-vdW": -1.98, "BEEF-vdW": -1.96}, {"member": "R = phenyl", "note": "A ring has leant over, and binds the metal through its own carbons, so its values are unlike an upright layer's, which in BEEF-vdW is often the lower.", "rev-vdW-DF2": -1.21, "r²SCAN+rVV10": -1.29, "optB88-vdW": -1.15, "BEEF-vdW": -1.07}, {"member": "R = octyl", "rev-vdW-DF2": -1.91, "r²SCAN+rVV10": -2.01, "optB88-vdW": -1.89, "BEEF-vdW": -1.86}, {"member": "R = 1H,1H,2H,2H-perfluorodecyl", "rev-vdW-DF2": -0.05, "r²SCAN+rVV10": -0.14, "optB88-vdW": -0.01, "BEEF-vdW": 0.04}, {"member": "R = dodecyl", "rev-vdW-DF2": -2.12, "r²SCAN+rVV10": -2.23, "optB88-vdW": -2.09, "BEEF-vdW": -2.07}, {"member": "R = octadecyl", "rev-vdW-DF2": -1.96, "r²SCAN+rVV10": -2.06, "optB88-vdW": -1.94, "BEEF-vdW": -1.9}], "agreement": {"margin": 0.3, "all methods": {"on_each_member's_sign": {"agree": 5, "disagree": 0, "too_close_to_tell": 1}, "on_each_pair's_order": {"agree": 9, "disagree": 0, "too_close_to_tell": 6}}, "r²SCAN+rVV10 against rev-vdW-DF2": {"on_each_member's_sign": {"agree": 5, "disagree": 0, "too_close_to_tell": 1}, "on_each_pair's_order": {"agree": 9, "disagree": 0, "too_close_to_tell": 6}, "mean_difference": -0.102, "mean_absolute_difference_as_percent_of_the_mean_size": 6.6, "mean_absolute_difference_in_changes_between_members_as_percent_of_their_mean_size": 2.4}, "optB88-vdW against rev-vdW-DF2": {"on_each_member's_sign": {"agree": 5, "disagree": 0, "too_close_to_tell": 1}, "on_each_pair's_order": {"agree": 9, "disagree": 0, "too_close_to_tell": 6}, "mean_difference": 0.0317, "mean_absolute_difference_as_percent_of_the_mean_size": 2.1, "mean_absolute_difference_in_changes_between_members_as_percent_of_their_mean_size": 2.1}, "BEEF-vdW against rev-vdW-DF2": {"on_each_member's_sign": {"agree": 5, "disagree": 0, "too_close_to_tell": 1}, "on_each_pair's_order": {"agree": 9, "disagree": 0, "too_close_to_tell": 6}, "mean_difference": 0.0717, "mean_absolute_difference_as_percent_of_the_mean_size": 4.6, "mean_absolute_difference_in_changes_between_members_as_percent_of_their_mean_size": 4.9}}}]}